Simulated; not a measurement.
{"series": "Selective deposition: Hf(NO₃)₄ [tetrakis(nitrato)hafnium] on a layer of Hacac [acetylacetone (enol)] on each surface", "what_changes": "the surface", "about": "These values are gathered from the members' own records, and the series may have further members that aren't given here. A pair of members is compared in the methods that have both. The methods disagree on it if two put it in opposite orders, each by more than any stated margin, and it's otherwise too close to tell if one is within that margin. Signs are counted likewise. A percentage is null where the mean size is within the margin. Agreement between methods doesn't show that they're right.", "quantities": [{"quantity": "the whole precursor's adsorption energy on the full layer, in eV"}, {"quantity": "the energy of the fastest reaction's top on the full layer, from the reactants, in eV"}, {"quantity": "the whole precursor's adsorption energy on the layer with one molecule missing, in eV", "methods_and_checks": ["Plane-wave PAW DFT on slabs in the DFT code. Learned potentials proposed the structures, r²SCAN+rVV10 converged them, and any other method is a single point on those. Energies have no zero-point terms. Each member has the fastest of its searched reactions, by transition-state theory at 250 °C and 10 Pa, so the sort can change along the series. A product can fall back until its by-product leaves, or until a further step uses it up, which is assumed to take a second. An H atom that splits off an arriving molecule on a metal is assumed not to return. The layer is one packing in a small periodic cell, on an ideal slab, and a missing molecule repeats in every cell. A real layer has a range of gaps, and boundaries and dirt, and can spread aside to make room. A co-reactant can also change it, as by hydrolysing a silane's remaining ligands. So these numbers don't say whether a real film grows. No barrier in a layer has been checked against a measurement. Forty cases on layers were searched again, from another seed and with twice the effort. In r²SCAN+rVV10, 76 bound states moved by 0.06 eV on average (5% of the binding), and three were lower by 0.2 to 0.9 eV. 126 reactions' tops moved by 0.15 eV (13% of their mean distance from the gas's level): 12 were lower by 0.2 to 1.3 eV, and 14 higher by 0.2 to 1.0. So the fastest rate at 250 °C moved over a hundredfold on 17 of 75 faces. Both searches share their potentials and their rules for sites, and can miss the same path. These are calculated steps on ideal slabs, and no forecast of whether or where a film grows, even where the methods agree. A rule that we built on such steps called 22 of 50 published cases of selective deposition rightly (44%), where always saying “no selectivity” gets 25."], "members": [{"member": "amorphous Si₃N₄ with 4.3 NH₂ and 4.3 NH per nm²", "r²SCAN+rVV10": -1.72, "rev-vdW-DF2": -1.51, "optB88-vdW": -1.83, "HSE06-D3(BJ)": -1.45, "ωB97M-V": -1.67}, {"member": "bare Cu(111)", "r²SCAN+rVV10": -2.08, "rev-vdW-DF2": -1.39, "optB88-vdW": -1.82}, {"member": "bare W(110)", "note": "No sound bound state of the whole precursor was found, but a pose reacted as DFT relaxed it."}]}, {"quantity": "the energy of the fastest reaction's top on the layer with one molecule missing, from the reactants, in eV"}]}